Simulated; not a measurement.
{"formula": "ZnSbF7", "space_group": "Imma", "property": "elastic stiffness", "method": {"name": "r²SCAN, from the stresses under strains of about 1% with the atoms relaxed, at 0 K", "program": "dft", "known_error": "In our tests of r²SCAN on semiconductors and insulators without moments, the bulk modulus was typically 6% from the measured one (167 crystals), and the shear modulus 4%, mostly too high (57)."}, "notes": ["The constants are the independent ones, in Voigt's notation, with x along a and y in the plane of a and b.", "The first three moduli are a polycrystal's, as Hill's means of Reuss's and Voigt's bounds, and they give the sound speeds and the Debye temperature. The hydrostatic bulk modulus is a single crystal's, in the limit of zero pressure. The minimum conductivity is Cahill's estimate of what vibrations alone would carry in the same solid fully disordered, at high temperature, and isn't the crystal's.", "An elastically stable crystal can still have unstable vibrations.", "The values leave out spin–orbit coupling.", "The remaining notes are on the crystal's structure and ground state.", "The gap of a halide in r²SCAN is typically 25 to 35% too narrow, by our tests."], "caution": "Some of these results are doubtful; see the notes after them.", "values": {"bulk_modulus_GPa": 17.5, "shear_modulus_GPa": 12.4, "young_modulus_GPa": 30.1, "poisson_ratio": 0.21, "elastically_stable": true, "elastic_constants_GPa": {"C11": 81.8, "C12": 24.9, "C13": 10.0, "C22": 58.9, "C23": 13.5, "C33": 8.4, "C44": 16.1, "C55": 10.8, "C66": 21.5}, "density_g_per_cm3": 3.74, "hydrostatic_bulk_modulus_GPa": 7.8, "bulk_modulus_bounds_GPa": [7.8, 27.3], "shear_modulus_bounds_GPa": [8.4, 16.4], "universal_anisotropy_index": 7.2, "bulk_over_shear_modulus": 1.41, "young_moduli_along_x_y_z_GPa": [67.8, 36.1, 5.0], "linear_compressibilities_along_x_y_z_per_TPa": [-0.68, -16.2, 146], "longitudinal_sound_speed_km_per_s": 3.02, "transverse_sound_speed_km_per_s": 1.82, "mean_sound_speed_km_per_s": 2.01, "debye_temperature_K": 239, "minimum_lattice_thermal_conductivity_W_per_m_K": 0.59}, "structure": {"cell": {"a": 7.205, "b": 11.251, "c": 7.011}, "sites": [["Zn", "4c", 0.25, 0.25, 0.25], ["Sb", "4a", 0, 0, 0], ["F", "4e", 0, 0.25, 0.3286], ["F", "8h", 0, 0.0364, 0.7412], ["F", "16j", 0.1875, 0.118, 0.0432]], "relaxed_in": "r²SCAN", "starting_structure": "a guess, made by putting other elements into another crystal's structure, and relaxing or resizing it with learned potentials"}, "ground_state": {"method": "r²SCAN", "program": "dft", "energy_above_hull_meV_per_atom": 3, "magnetic_order": "none"}, "notes_on_the_results": {"notes": ["The crystal is so anisotropic that its polycrystal's moduli are only a rough guide."]}, "run_times": {"this_property": ["r²SCAN relaxation in a fixed cell for the elastic constants, 7 runs (18 atoms, 72 k-points): from 8 s (1 step) to 19 s (5 steps) on 16 vCPUs (AMD EPYC), summing to 1.8 min."]}}